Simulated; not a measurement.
{"formula": "Ti5NbMn6", "space_group": "Immm", "property": "magnetocrystalline anisotropy and orbital moments", "method": {"name": "r²SCAN with spin–orbit coupling, in the projected form, by second variation, summed by tetrahedra, without the spins' canting", "program": "dft", "known_error": "On 20 ferromagnetic metals in our tests, given their measured structures and orders, it had the measured easy direction for 16 and the anisotropy constant within a factor of two for 10, but another order can reverse its sign. r²SCAN has no unique form for spins that can tilt. On 60 random magnets with small cells, in the DFT code but with smearing, older PAW data and coarser k-meshes, the spin–orbit part in its multicollinear form, which we trust less, differed from the projected form's by a median of 21%, and had the other sign for 6."}, "notes": ["The anisotropy is for 0 K, and includes the dipolar energy. We haven't tested the orbital moments against measurements.", "An element's sites are numbered as they come in the structure.", "The remaining notes are on the crystal's structure and ground state.", "r²SCAN can give a metal moments that are too large, or that the real one lacks, and can choose the wrong order."], "caution": "Some of these results are doubtful; see the notes after them.", "values": {"anisotropy_constant_MJ_per_m3": 0.001, "anisotropy_energy_meV_per_magnetic_atom": 0.0002, "easy_axis": "a", "hard_axis": "c", "direction_is_clear_of_the_k_point_error": false, "spin_magnetisation_T": 0.29, "orbital_moments_μB": {"spins along a": {"Ti1": -0.013, "Ti2": -0.011, "Ti3": -0.008, "Nb": -0.015, "Mn1": 0.013, "Mn2": 0.011}, "spins along b": {"Ti1": -0.01, "Ti2": -0.012, "Ti3": -0.008, "Nb": -0.015, "Mn1": 0.011, "Mn2": 0.011}}}, "structure": {"cell": {"a": 4.265, "b": 6.034, "c": 12.808}, "sites": [["Ti", "2a", 0, 0, 0], ["Ti", "4i", 0, 0, 0.3295], ["Ti", "4j", 0.5, 0, 0.166], ["Nb", "2d", 0.5, 0, 0.5], ["Mn", "4h", 0, 0.2495, 0.5], ["Mn", "8l", 0, 0.2502, 0.1666]], "relaxed_in": "r²SCAN", "starting_structure": "a guess, made by putting other elements into another crystal's structure, and relaxing or resizing it with learned potentials"}, "ground_state": {"method": "r²SCAN", "program": "dft", "energy_above_hull_meV_per_atom": null, "magnetic_order": "ferrimagnetic"}, "notes_on_the_results": {"notes": ["Spin–orbit coupling is added to the collinear state by second variation. In r²SCAN the spin moments within atomic spheres are Ti1 −0.74, Ti2 −0.73, Ti3 −0.71, Nb −0.63, Mn1 1.67, Mn2 1.70 μB. The magnetic atoms are taken to be those of Mn1 and Mn2.", "The easiest direction comes out as a. Spins along b cost 0.0002 meV per magnetic atom more, and along c, the hardest, 0.0006. The barrier between the first two is K = 0.0010 MJ/m³, to within about 0.0090 from the k-points and how they are summed. K is too near its error, so which direction is easier isn't settled.", "In meV per magnetic atom, the energy along b less that along a is made of +0.0012 from spin–orbit coupling in second variation with smearing, −0.0011 from removing the smearing and +0.0000 from the dipolar fields between the atoms (without a sample's shape). Half the change in each element's spin–orbit energy is Ti +0.0002, Nb −0.0028, Mn +0.0040. That splits what two elements cause together equally between them, and would add up to the first part if second order were exact. The shares leave out what removing the smearing adds, so they are at best a rough guide to which element causes the anisotropy.", "Orbital moments are means over a site's atoms, projected on orthogonalised (Löwdin) atomic orbitals, in second variation, and positive where parallel to the atom's spin.", "The anisotropy field 2|K|/M would be 0.0086 T and the hardness 0.12, but no field, magnetic hardness or energy product is given as a value, since K's sign isn't settled.", "The elements' parts nearly cancel, so second variation may be far off a self-consistent result.", "The dipolar part is summed over the spin density of the run without spin–orbit coupling. It leaves out each atom's field on itself, taking an atom to be all the points that lie nearest to it. With touching spheres as the atoms, it would be +0.0001 meV per magnetic atom, in place of +0.0000.", "In its projected form, r²SCAN sees the spin density only along the direction that is being tested, so a tilt of the spins away from that direction has no exchange field. Symmetry lets the spins cant when they lie along some of these directions. The projected form leaves out the energy of that canting, which can exceed the whole anisotropy, and reverse its sign.", "The finest k-mesh has 1,944 points. The directions' energies are summed on it by tetrahedra, which have no smearing but converge more slowly with the k-mesh. The density, the spin and orbital moments and the elements' shares have a Gaussian smearing of 0.1 eV. The PAW data and the cutoff, of 528 eV, are the defaults of the DFT code.", "The remaining notes are on the crystal's structure and ground state.", "The energy above the hull isn't given."]}, "run_times": {"this_property": ["r²SCAN single point (12 atoms, 243 k-points, spin-polarised): 50 s on 4 vCPUs (Intel Xeon).", "NumPy and SciPy, dipolar sum over the spin density: 8 s on 4 vCPUs (Intel Xeon).", "r²SCAN single point with force-theorem magnetic anisotropy, continued from the converged state (12 atoms, 243 k-points, 1,944-point k-mesh for the non-self-consistent bands, spin-polarised): 9.1 min on 4 vCPUs (Intel Xeon).", "Together these used 40 vCPU-minutes."]}}